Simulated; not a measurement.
{"series": "added HX (7.5 per nm², or 2 for each (1×1) cell of the unreconstructed face), on hydroxylated monoclinic ZrO₂(001), with 7.5 bridging OH per nm²", "what_changes": "the halogen X", "about": "These values are gathered from the members' own records, and the series may have further members that aren't given here. A pair of members is compared in the methods that have both. The methods disagree on it if two put it in opposite orders, each by more than any stated margin, and it's otherwise too close to tell if one is within that margin. Signs are counted likewise. A percentage is null where the mean size is within the margin. Agreement between methods doesn't show that they're right.", "quantities": [{"quantity": "the mean energy of HX(g) → HX(surface, split or whole), in eV", "methods_and_checks": ["r²SCAN+rVV10, on the lowest structures that a search on learned potentials and DFT's relaxations found. A mean or a change counts from the starting surface. RPBE, rev-vdW-DF2 and HSE06 are single points on the r²SCAN+rVV10 structures and lattice, and of those only rev-vdW-DF2 has dispersion. The cell keeps the untreated lattice, so a modified layer can be strained. Energies have no zero-point, thermal or spin–orbit terms, and none is a barrier. These values haven't been checked against measurements."], "members": [{"member": "F", "note": "Back bonds broken in the cell: 4 (2 of them to the starting surface's bridging OH, NHₓ or F). Added atoms that lie beneath a neighbour, other than H on N, O or a halogen: 0. Still whole: 0 of the 8 HF. Formed, and still on the surface: 4 H₂O (4 bonded to an atom of the surface).", "r²SCAN+rVV10": -1.52, "RPBE": -0.72, "rev-vdW-DF2": -1.3, "HSE06": -1.17}, {"member": "Cl", "note": "Back bonds broken in the cell: 4 (4 of them to the starting surface's bridging OH, NHₓ or F). Added atoms that lie beneath a neighbour, other than H on N, O or a halogen: 0. Still whole: 0 of the 8 HCl. Formed, and still on the surface: 2 H₃O⁺.", "r²SCAN+rVV10": -1.04, "RPBE": -0.3, "rev-vdW-DF2": -0.89, "HSE06": -0.74}], "agreement": {"margin": 0.03, "all methods": {"on_each_member's_sign": {"agree": 2, "disagree": 0}, "on_each_pair's_order": {"agree": 1, "disagree": 0}}, "RPBE against r²SCAN+rVV10": {"on_each_member's_sign": {"agree": 2, "disagree": 0}, "on_each_pair's_order": {"agree": 1, "disagree": 0}, "mean_difference": 0.77, "mean_absolute_difference_as_percent_of_the_mean_size": 60.2, "mean_absolute_difference_in_changes_between_members_as_percent_of_their_mean_size": 12.5}, "rev-vdW-DF2 against r²SCAN+rVV10": {"on_each_member's_sign": {"agree": 2, "disagree": 0}, "on_each_pair's_order": {"agree": 1, "disagree": 0}, "mean_difference": 0.185, "mean_absolute_difference_as_percent_of_the_mean_size": 14.5, "mean_absolute_difference_in_changes_between_members_as_percent_of_their_mean_size": 14.6}, "HSE06 against r²SCAN+rVV10": {"on_each_member's_sign": {"agree": 2, "disagree": 0}, "on_each_pair's_order": {"agree": 1, "disagree": 0}, "mean_difference": 0.325, "mean_absolute_difference_as_percent_of_the_mean_size": 25.4, "mean_absolute_difference_in_changes_between_members_as_percent_of_their_mean_size": 10.4}}}, {"quantity": "the rise of the vacuum level over the slab's inside, in eV", "methods_and_checks": ["r²SCAN+rVV10, on the lowest structures that a search on learned potentials and DFT's relaxations found. A mean or a change counts from the starting surface. RPBE, rev-vdW-DF2 and HSE06 are single points on the r²SCAN+rVV10 structures and lattice, and of those only rev-vdW-DF2 has dispersion. The cell keeps the untreated lattice, so a modified layer can be strained. Energies have no zero-point, thermal or spin–orbit terms, and none is a barrier. These values haven't been checked against measurements. A rebuilt layer's shift of levels depends on the structure that its search ended in, which all the methods share. In 76 such layers a second search moved it by a mean 22% (0.24 eV) in r²SCAN+rVV10, and by up to 2 eV, with a change of sign. It moved 78 plain overlayers' shifts by a mean 4%, and seven of those by 0.05 to 0.5 eV."], "members": [{"member": "F", "r²SCAN+rVV10": -0.18, "RPBE": -0.14, "rev-vdW-DF2": -0.2, "HSE06": -0.17}, {"member": "Cl", "r²SCAN+rVV10": 1.25, "RPBE": 1.27, "rev-vdW-DF2": 1.16, "HSE06": 1.27}], "agreement": {"margin": 0.03, "all methods": {"on_each_member's_sign": {"agree": 2, "disagree": 0}, "on_each_pair's_order": {"agree": 1, "disagree": 0}}, "RPBE against r²SCAN+rVV10": {"on_each_member's_sign": {"agree": 2, "disagree": 0}, "on_each_pair's_order": {"agree": 1, "disagree": 0}, "mean_difference": 0.03, "mean_absolute_difference_as_percent_of_the_mean_size": 4.2, "mean_absolute_difference_in_changes_between_members_as_percent_of_their_mean_size": 1.4}, "rev-vdW-DF2 against r²SCAN+rVV10": {"on_each_member's_sign": {"agree": 2, "disagree": 0}, "on_each_pair's_order": {"agree": 1, "disagree": 0}, "mean_difference": -0.055, "mean_absolute_difference_as_percent_of_the_mean_size": 7.7, "mean_absolute_difference_in_changes_between_members_as_percent_of_their_mean_size": 4.9}, "HSE06 against r²SCAN+rVV10": {"on_each_member's_sign": {"agree": 2, "disagree": 0}, "on_each_pair's_order": {"agree": 1, "disagree": 0}, "mean_difference": 0.015, "mean_absolute_difference_as_percent_of_the_mean_size": 2.1, "mean_absolute_difference_in_changes_between_members_as_percent_of_their_mean_size": 0.7}}}, {"quantity": "the energy to take off ZrX₄(g), in eV", "methods_and_checks": ["r²SCAN+rVV10. Each value is one local removal from the lowest structure that a search found, with ligands from within 5 Å. What stays behind was only relaxed, so a value is an upper bound, and can jump by several eV between members with the atom that was within reach and how well its hole heals. All the methods share those structures, so their agreement doesn't make such a jump a trend in etching. None has been checked against a measurement. RPBE, rev-vdW-DF2 and HSE06 are single points on the r²SCAN+rVV10 structures and lattice, and of those only rev-vdW-DF2 has dispersion. The cell keeps the untreated lattice, so a modified layer can be strained. Energies have no zero-point, thermal or spin–orbit terms, and none is a barrier."], "members": [{"member": "F", "note": "Bonds cut: 5 Zr–F and 6 Zr–O. It had 1 of its 4 ligands, and took 3 from other atoms.", "r²SCAN+rVV10": 5.84, "RPBE": 1.63, "rev-vdW-DF2": 4.71, "HSE06": 4.1}, {"member": "Cl", "note": "Bonds cut: 2 Zr–Cl and 5 Zr–O. It had 2 of its 4 ligands, and took 2 from other atoms.", "r²SCAN+rVV10": 3.2, "RPBE": -0.45, "rev-vdW-DF2": 2.6, "HSE06": 1.6}], "agreement": {"margin": 0.03, "all methods": {"on_each_member's_sign": {"agree": 1, "disagree": 1}, "on_each_pair's_order": {"agree": 1, "disagree": 0}}, "RPBE against r²SCAN+rVV10": {"on_each_member's_sign": {"agree": 1, "disagree": 1}, "on_each_pair's_order": {"agree": 1, "disagree": 0}, "mean_difference": -3.93, "mean_absolute_difference_as_percent_of_the_mean_size": 86.9, "mean_absolute_difference_in_changes_between_members_as_percent_of_their_mean_size": 21.2}, "rev-vdW-DF2 against r²SCAN+rVV10": {"on_each_member's_sign": {"agree": 2, "disagree": 0}, "on_each_pair's_order": {"agree": 1, "disagree": 0}, "mean_difference": -0.865, "mean_absolute_difference_as_percent_of_the_mean_size": 19.1, "mean_absolute_difference_in_changes_between_members_as_percent_of_their_mean_size": 20.1}, "HSE06 against r²SCAN+rVV10": {"on_each_member's_sign": {"agree": 2, "disagree": 0}, "on_each_pair's_order": {"agree": 1, "disagree": 0}, "mean_difference": -1.67, "mean_absolute_difference_as_percent_of_the_mean_size": 36.9, "mean_absolute_difference_in_changes_between_members_as_percent_of_their_mean_size": 5.3}}}, {"quantity": "the energy to take off H₂O(g), in eV", "methods_and_checks": ["r²SCAN+rVV10. Each value is one local removal from the lowest structure that a search found, with ligands from within 5 Å. What stays behind was only relaxed, so a value is an upper bound, and can jump by several eV between members with the atom that was within reach and how well its hole heals. All the methods share those structures, so their agreement doesn't make such a jump a trend in etching. None has been checked against a measurement. RPBE, rev-vdW-DF2 and HSE06 are single points on the r²SCAN+rVV10 structures and lattice, and of those only rev-vdW-DF2 has dispersion. The cell keeps the untreated lattice, so a modified layer can be strained. Energies have no zero-point, thermal or spin–orbit terms, and none is a barrier."], "members": [{"member": "F", "note": "Bonds cut: 1 Zr–O. It had 2 of its 2 ligands already.", "r²SCAN+rVV10": 1.1, "RPBE": 0.19, "rev-vdW-DF2": 0.92, "HSE06": 0.66}, {"member": "Cl", "note": "Bonds cut: 1 O–H. It had 2 of its 2 ligands already.", "r²SCAN+rVV10": 1.33, "RPBE": 0.76, "rev-vdW-DF2": 1.22, "HSE06": 1.13}], "agreement": {"margin": 0.03, "all methods": {"on_each_member's_sign": {"agree": 2, "disagree": 0}, "on_each_pair's_order": {"agree": 1, "disagree": 0}}, "RPBE against r²SCAN+rVV10": {"on_each_member's_sign": {"agree": 2, "disagree": 0}, "on_each_pair's_order": {"agree": 1, "disagree": 0}, "mean_difference": -0.74, "mean_absolute_difference_as_percent_of_the_mean_size": 60.9, "mean_absolute_difference_in_changes_between_members_as_percent_of_their_mean_size": 147.8}, "rev-vdW-DF2 against r²SCAN+rVV10": {"on_each_member's_sign": {"agree": 2, "disagree": 0}, "on_each_pair's_order": {"agree": 1, "disagree": 0}, "mean_difference": -0.145, "mean_absolute_difference_as_percent_of_the_mean_size": 11.9, "mean_absolute_difference_in_changes_between_members_as_percent_of_their_mean_size": 30.4}, "HSE06 against r²SCAN+rVV10": {"on_each_member's_sign": {"agree": 2, "disagree": 0}, "on_each_pair's_order": {"agree": 1, "disagree": 0}, "mean_difference": -0.32, "mean_absolute_difference_as_percent_of_the_mean_size": 26.3, "mean_absolute_difference_in_changes_between_members_as_percent_of_their_mean_size": 104.3}}}]}